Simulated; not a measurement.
{"material": "Pbam Y₄C₅(010) on P6₃/mmc WS₂(0001)", "family": "metals on semiconductors and insulators", "design": {"substrate": "WS2", "film": "Y4C5", "fit": 1}, "method": "One abrupt interface between two stoichiometric slabs in vacuum, at 0 K, with the film strained to the substrate. Indices are on the axes of each space group's standard setting. Each crystal was relaxed beforehand in r²SCAN+rVV10 in VASP. The learned potential PET-MAD ranked its faces and endings, and with D3 chose the arrangement, and but for magnetic metals and some other magnets set the film's thinning and inner displacements and each slab's far face, which DFT holds as they are. r²SCAN+rVV10 in our DFT code (PAW, 480 eV, dipole correction) relaxed up to 6 Å on each side of the interface, and the same atoms of each slab alone, for up to three pairs of endings. The values are those of the pair with the highest work of separation less the cost of its two cuts, which is the potential's less what the bare slabs gain in DFT. Band edges are those of the unstrained bulk crystals in HSE06, plus any spin–orbit shift from r²SCAN in VASP, lined up by the atoms' potentials in each slab's middle, and followed to the interface along any field there.", "check_against_measurements": {"summary": "The barriers were compared with published measurements on 249 pairs, whatever face was measured and with a pair's two barriers related by its measured gap, and were 0.45 eV off for electrons and 0.53 for holes (root mean square), with the largest misses on wide gaps. Their differences between two substrates under one metal beat predicting none, though for electrons only narrowly without the gaps of over 5 eV, but those between two metals on one substrate didn't: they were 0.44 eV off against 0.38, though 70% of those measured at 0.2 eV or more had the right sign. The works were compared with those of 62 pairs, mostly from liquid drops on ceramics or glass and then raised by 28% (the median by which the solid metals' calculated surface energies exceed their liquids' measured surface tensions), and were 0.76 J/m² too high on average, most of all on nitrides, SiC and diamond, and their differences were worse than predicting none (1.04 against 0.54 J/m²). The dipole is unchecked. Where two metals' barriers were calculated to differ by 0.65 eV or more, the measured difference was typically a third of that, so a ranking of metals is the calculation's, and may not hold in real contacts. The 25 electron barriers that were calculated at 0.6 eV or less, with 1.5 eV or more for holes, were 0.5 eV too low on average. About a fifth of the library was added after this comparison: most of its magnets, ordered alloys and semimetals, every crystal of over 24 atoms, and those with Pr, Nd or a noble gas. Eleven electron barriers with those metals, seven of them Cr's, were then 0.77 eV off, or 0.43 without Cr on BN, which was 2.2 eV too low. Three more were stopped unfinished.", "properties": {"electron barrier": {"bar": "missed, with an error in a change of substrate of 0.63 eV, against a bar of 0.40 and 1.31 for predicting no change", "least_change_taken_as_resolved": "0.65 eV"}, "hole barrier": {"bar": "missed, with an error in a change of substrate of 0.80 eV, against a bar of 0.40 and 1.71 for predicting no change", "least_change_taken_as_resolved": "0.8 eV"}}, "failed": {"a barrier's change between two metals on one substrate": "an error of 0.44 eV, against a bar of 0.40 and 0.38 for predicting no change", "work of separation": "an error in a change of 1.04 J/m², against a bar of 0.45 and 0.54 for predicting no change"}}, "known_limit": "Against measurements of liquid metals on crystals with a gap, this method's works of separation did worse than predicting no change. They are those of ideal, clean faces, and can be many times the measured ones, above all on diamond, SiC and nitrides.", "warnings": ["Nothing tests how far the two crystals would react in time, or whether this interface could be grown. Other faces, endings or oxygen contents can give very different values."], "substrate": {"formula": "WS2", "space_group": "P6_3/mmc", "lattice_lengths_A": [3.167, 3.167, 12.419], "face": "(0001)", "cells_in_the_ending": 1, "outer_planes_before_relaxing": "S, W at 1.6 Å", "on_the_relaxed_bare_face": "each element's outermost atom lies at a depth of 0.0 Å for S and 1.6 Å for W", "hse06_gap_eV": 1.5, "r2scan_rvv10_gap_without_spin_orbit_coupling_eV": 1.11, "spin_orbit_coupling_included": true, "bare_ionisation_energy_eV": 5.46, "bare_electron_affinity_eV": 3.95}, "film": {"formula": "Y4C5", "space_group": "Pbam", "lattice_lengths_A": [6.567, 11.939, 3.661], "face": "(010)", "cells_in_the_ending": 1, "outer_planes_before_relaxing": "Y, C at 0.5 Å, Y at 1.0 Å, C at 2.4 Å", "on_the_relaxed_bare_face": "each element's outermost atom lies at a depth of 0.0 Å for Y and 0.5 Å for C", "note": "The lattice lengths are the unstrained crystal's, and the bare levels the strained film's.", "bare_work_function_eV": 3.15}, "fit": "3 cells of Y₄C₅(010) on 8 of WS₂(0001), with [100] along [11-20], in 69.5 Å² and 150 atoms; the film is strained by −0.1% and −3.5% in the plane and +1.1% along its normal", "values": {"electron_barrier_eV": 0.49, "hole_barrier_eV": 1.01, "work_of_separation_J_per_m2": 0.82, "shortest_distance_across_A": 2.68, "interface_dipole_eV": -1.3}, "standard_errors": {}, "definitions": {"electron_barrier_eV": "The substrate's conduction edge less the Fermi level.", "hole_barrier_eV": "The Fermi level less the substrate's valence edge.", "work_of_separation_J_per_m2": "The energy to part the interface into two relaxed slabs, with the film still strained.", "shortest_distance_across_A": "The shortest distance between an atom of the substrate and one of the film.", "interface_dipole_eV": "How far joining raises the film's levels against the substrate's, from where a common vacuum level puts them."}, "search": ["the learned potential PET-MAD, with D3's dispersion, relaxed 32 placings of 2 pairs of endings, and has a work of separation of 1.30 J/m² for this one", "WS₂ ends, before relaxing and in one cell of its face, in S, W at 1.6 Å", "Y₄C₅ ends, before relaxing and in one cell of its face, in Y, C at 0.5 Å, Y at 1.0 Å, C at 2.4 Å"], "other_endings": ["in the same DFT with Y₄C₅ ending in C, Y at 0.5 Å, C at 0.9 Å, C at 1.3 Å, which ranks 0.19 J/m² behind: electron barrier 0.36 eV, hole barrier 1.15 eV, dipole −1.55 eV and work of separation 0.61 J/m², with a bare work function of 2.76 eV for Y₄C₅ and Y–S nearest across (its joined cell's furthest atom, of C, moved 0.74 Å)"], "bonding": "shortest distance across 2.68 Å (Y–S, the film's atom first); contacts within 1.17 times their covalent radii and 0.7 Å of both atoms' shortest: Y–S 11.5 per nm² at 2.68–3.33 Å", "structure": {"cell_A": [[6.335, 0.0, 0.0], [0.0, 10.972, 0.0], [0.0, 0.0, 48.0]], "symbols": "S W S S W S S W S S W S S W S S W S S W S S W S S W S S W S S W S S W S S W S S W S S W S S W S S W S S W S S W S S W S S W S S W S S W S S W S S W S S W S S W S S W S S W S S W S S W S S W S C Y C C Y C Y C Y C Y C C Y C Y C Y C Y C C Y C Y C Y C Y C C Y C Y C Y C Y C C Y C Y C Y C Y C C Y C Y C Y", "substrate_atoms": 96, "positions_from_the_learned_potential_A": [[1.58, 0.91, 6.68], [6.33, 1.83, 8.24], [1.58, 0.91, 9.8], [-0.0, 1.83, 12.85], [1.58, 0.91, 14.41], [-0.0, 1.83, 15.98], [1.58, 0.91, 19.06], [-0.0, 1.83, 20.62], [1.58, 0.91, 22.19], [0.01, 1.82, 25.24], [1.62, 0.91, 26.8], [6.33, 1.83, 28.28], [4.75, 0.91, 6.68], [3.17, 1.83, 8.24], [4.75, 0.91, 9.8], [3.17, 1.83, 12.85], [4.75, 0.91, 14.41], [3.17, 1.83, 15.98], [4.75, 0.91, 19.06], [3.17, 1.83, 20.62], [4.75, 0.91, 22.19], [3.17, 1.83, 25.23], [4.73, 0.9, 26.8], [3.17, 1.83, 28.41], [3.17, 3.66, 6.68], [1.58, 4.57, 8.24], [3.17, 3.66, 9.8], [1.58, 4.57, 12.85], [3.17, 3.66, 14.41], [1.58, 4.57, 15.98], [3.17, 3.66, 19.06], [1.58, 4.57, 20.62], [3.17, 3.66, 22.19], [1.6, 4.57, 25.22], [3.17, 3.65, 26.82], [1.59, 4.58, 28.39], [1.58, 6.4, 6.68], [6.33, 7.31, 8.24], [1.58, 6.4, 9.8], [-0.0, 7.31, 12.85], [1.58, 6.4, 14.41], [-0.0, 7.31, 15.98], [1.58, 6.4, 19.06], [-0.0, 7.31, 20.62], [1.58, 6.4, 22.19], [0.01, 7.32, 25.23], [1.61, 6.4, 26.79], [0.02, 7.29, 28.36], [0.0, 3.66, 6.68], [4.75, 4.57, 8.24], [0.0, 3.66, 9.8], [4.75, 4.57, 12.85], [6.33, 3.66, 14.41], [4.75, 4.57, 15.98], [6.33, 3.66, 19.06], [4.75, 4.57, 20.62], [6.33, 3.66, 22.19], [4.75, 4.57, 25.23], [0.01, 3.69, 26.78], [4.77, 4.61, 28.35], [4.75, 6.4, 6.68], [3.17, 7.31, 8.24], [4.75, 6.4, 9.8], [3.17, 7.31, 12.85], [4.75, 6.4, 14.41], [3.17, 7.31, 15.98], [4.75, 6.4, 19.06], [3.17, 7.31, 20.62], [4.75, 6.4, 22.19], [3.17, 7.32, 25.21], [4.74, 6.41, 26.78], [3.17, 7.31, 28.37], [3.17, 9.14, 6.68], [1.58, 10.06, 8.24], [3.17, 9.14, 9.8], [1.58, 10.06, 12.85], [3.17, 9.14, 14.41], [1.58, 10.06, 15.98], [3.17, 9.14, 19.06], [1.58, 10.06, 20.62], [3.17, 9.14, 22.19], [1.59, 10.05, 25.24], [3.17, 9.12, 26.8], [1.61, 10.06, 28.4], [0.0, 9.14, 6.68], [4.75, 10.06, 8.24], [0.0, 9.14, 9.8], [4.75, 10.06, 12.85], [6.33, 9.14, 14.41], [4.75, 10.06, 15.98], [6.33, 9.14, 19.06], [4.75, 10.06, 20.62], [6.33, 9.14, 22.19], [4.76, 10.04, 25.24], [0.02, 9.14, 26.81], [4.75, 10.03, 28.36], [2.69, 1.84, 41.32], [4.3, 0.01, 40.99], [5.86, 1.84, 40.49], [2.76, 1.84, 40.03], [1.13, 0.01, 39.67], [5.53, 1.84, 39.21], [3.36, 1.84, 37.73], [1.77, 0.02, 37.27], [0.22, 1.85, 36.75], [4.34, 1.84, 35.36], [2.49, 0.02, 34.92], [0.91, 1.85, 34.48], [4.04, 1.84, 34.06], [5.66, 0.01, 33.71], [1.19, 1.84, 33.18], [3.41, 1.84, 31.81], [4.98, 0.03, 31.46], [0.08, 1.84, 30.95], [2.69, 5.5, 41.32], [4.3, 3.67, 40.99], [5.86, 5.5, 40.49], [2.76, 5.5, 40.03], [1.13, 3.67, 39.67], [5.53, 5.5, 39.21], [3.36, 5.5, 37.73], [1.77, 3.67, 37.27], [0.22, 5.51, 36.75], [4.36, 5.51, 35.34], [2.49, 3.67, 34.92], [0.91, 5.51, 34.41], [4.03, 5.51, 34.05], [5.66, 3.68, 33.72], [1.12, 5.5, 33.09], [3.38, 5.5, 31.81], [4.97, 3.64, 31.47], [6.31, 5.48, 30.74], [2.69, 9.15, 41.32], [4.3, 7.33, 40.99], [5.86, 9.16, 40.49], [2.76, 9.16, 40.03], [1.13, 7.33, 39.67], [5.53, 9.15, 39.21], [3.36, 9.16, 37.73], [1.77, 7.33, 37.27], [0.22, 9.16, 36.75], [4.35, 9.15, 35.34], [2.5, 7.33, 34.92], [0.91, 9.16, 34.4], [4.03, 9.16, 34.04], [5.65, 7.33, 33.66], [1.15, 9.15, 33.09], [3.38, 9.16, 31.8], [4.92, 7.33, 31.42], [6.29, 9.16, 30.66]], "relaxed_positions_A": [[1.58, 0.91, 6.68], [6.33, 1.83, 8.24], [1.58, 0.91, 9.8], [0.0, 1.83, 12.85], [1.58, 0.91, 14.41], [0.0, 1.83, 15.98], [1.58, 0.91, 19.06], [0.0, 1.83, 20.62], [1.58, 0.91, 22.19], [0.0, 1.81, 25.29], [1.64, 0.9, 26.84], [6.34, 1.83, 28.33], [4.75, 0.91, 6.68], [3.17, 1.83, 8.24], [4.75, 0.91, 9.8], [3.17, 1.83, 12.85], [4.75, 0.91, 14.41], [3.17, 1.83, 15.98], [4.75, 0.91, 19.06], [3.17, 1.83, 20.62], [4.75, 0.91, 22.19], [3.17, 1.83, 25.25], [4.7, 0.91, 26.84], [3.15, 1.83, 28.49], [3.17, 3.66, 6.68], [1.58, 4.57, 8.24], [3.17, 3.66, 9.8], [1.58, 4.57, 12.85], [3.17, 3.66, 14.41], [1.58, 4.57, 15.98], [3.17, 3.66, 19.06], [1.58, 4.57, 20.62], [3.17, 3.66, 22.19], [1.61, 4.55, 25.24], [3.15, 3.63, 26.86], [1.61, 4.58, 28.45], [1.58, 6.4, 6.68], [6.33, 7.31, 8.24], [1.58, 6.4, 9.8], [0.0, 7.31, 12.85], [1.58, 6.4, 14.41], [0.0, 7.31, 15.98], [1.58, 6.4, 19.06], [0.0, 7.31, 20.62], [1.58, 6.4, 22.19], [0.02, 7.32, 25.26], [1.63, 6.39, 26.8], [0.04, 7.28, 28.4], [0.0, 3.66, 6.68], [4.75, 4.57, 8.24], [0.0, 3.66, 9.8], [4.75, 4.57, 12.85], [6.33, 3.66, 14.41], [4.75, 4.57, 15.98], [6.33, 3.66, 19.06], [4.75, 4.57, 20.62], [6.33, 3.66, 22.19], [4.75, 4.56, 25.27], [0.03, 3.69, 26.82], [4.76, 4.61, 28.38], [4.75, 6.4, 6.68], [3.17, 7.31, 8.24], [4.75, 6.4, 9.8], [3.17, 7.31, 12.85], [4.75, 6.4, 14.41], [3.17, 7.31, 15.98], [4.75, 6.4, 19.06], [3.17, 7.31, 20.62], [4.75, 6.4, 22.19], [3.18, 7.32, 25.22], [4.74, 6.42, 26.8], [3.17, 7.29, 28.4], [3.17, 9.14, 6.68], [1.58, 10.06, 8.24], [3.17, 9.14, 9.8], [1.58, 10.06, 12.85], [3.17, 9.14, 14.41], [1.58, 10.06, 15.98], [3.17, 9.14, 19.06], [1.58, 10.06, 20.62], [3.17, 9.14, 22.19], [1.6, 10.06, 25.25], [3.15, 9.11, 26.83], [1.63, 10.06, 28.47], [0.0, 9.14, 6.68], [4.75, 10.06, 8.24], [0.0, 9.14, 9.8], [4.75, 10.06, 12.85], [6.33, 9.14, 14.41], [4.75, 10.06, 15.98], [6.33, 9.14, 19.06], [4.75, 10.06, 20.62], [6.33, 9.14, 22.19], [4.77, 10.04, 25.28], [0.05, 9.15, 26.83], [4.74, 10.03, 28.39], [2.62, 1.84, 41.38], [4.23, 0.02, 41.04], [5.79, 1.85, 40.55], [2.69, 1.85, 40.09], [1.06, 0.02, 39.72], [5.46, 1.84, 39.27], [3.29, 1.85, 37.79], [1.7, 0.02, 37.33], [0.14, 1.85, 36.8], [4.18, 1.85, 35.44], [2.44, 0.02, 34.99], [0.85, 1.85, 34.49], [4.06, 1.84, 34.11], [5.62, 0.0, 33.75], [1.33, 1.85, 33.25], [3.44, 1.84, 31.8], [5.06, 0.05, 31.49], [0.17, 1.86, 31.01], [2.62, 5.5, 41.38], [4.23, 3.67, 41.04], [5.79, 5.5, 40.55], [2.69, 5.5, 40.09], [1.06, 3.67, 39.72], [5.46, 5.5, 39.27], [3.29, 5.5, 37.79], [1.7, 3.68, 37.33], [0.14, 5.51, 36.8], [4.33, 5.52, 35.38], [2.44, 3.68, 34.99], [0.89, 5.52, 34.48], [3.99, 5.52, 34.09], [5.6, 3.7, 33.76], [1.06, 5.51, 33.16], [3.38, 5.51, 31.83], [5.03, 3.64, 31.48], [6.38, 5.51, 30.83], [2.62, 9.16, 41.38], [4.23, 7.33, 41.04], [5.79, 9.16, 40.55], [2.69, 9.16, 40.09], [1.06, 7.33, 39.72], [5.46, 9.16, 39.27], [3.29, 9.16, 37.79], [1.7, 7.33, 37.33], [0.14, 9.17, 36.8], [4.19, 9.16, 35.41], [2.44, 7.34, 34.99], [0.85, 9.15, 34.47], [4.02, 9.16, 34.09], [5.6, 7.34, 33.68], [1.27, 9.16, 33.21], [3.37, 9.18, 31.81], [4.95, 7.35, 31.42], [6.34, 9.15, 30.71]], "largest_force_eV_per_A": 0.06}, "run_times": ["structure search with the learned potential PET-MAD and D3 (150 atoms): 272 s on 16 vCPUs (AMD EPYC).", "r²SCAN+rVV10 potentials and edges of a bulk crystal in our DFT code (6 atoms): 7 s on 16 vCPUs (AMD EPYC).", "HSE06 band edges of a bulk crystal in our DFT code (6 atoms): 10 s on 16 vCPUs (AMD EPYC).", "r²SCAN+rVV10 relaxation of a slab in our DFT code, 5 runs (54 to 150 atoms): 61 to 1,082 s each on 16 vCPUs (Intel Xeon).", "r²SCAN+rVV10 single point of a slab in our DFT code, 2 runs (150 atoms): 170 to 268 s each on 60 vCPUs (AMD EPYC, Intel Xeon).", "r²SCAN+rVV10 single point of a slab in our DFT code, 3 runs (54 to 96 atoms): 46 to 118 s each on 16 vCPUs (AMD EPYC)."]}